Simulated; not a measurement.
{"material": "I4₁md NbAs(001) on P-3m1 Hf₂N₂S(01-11)", "family": "metals on semiconductors and insulators", "design": {"substrate": "Hf2N2S", "film": "NbAs", "fit": 1}, "method": "One abrupt interface between two stoichiometric slabs in vacuum, at 0 K, with the film strained to the substrate. The bulk runs that line the slabs up are on that build too, but HSE06's edges are from an earlier one, and keep the places that they have there against the middle of r²SCAN+rVV10's gap. Indices are on the axes of each space group's standard setting. Each crystal was relaxed beforehand in r²SCAN+rVV10 in VASP. The learned potential PET-MAD ranked its faces and endings, and with D3 chose the arrangement, and but for magnetic metals and some other magnets set the film's thinning and inner displacements and each slab's far face, which DFT holds as they are. On earlier builds of our DFT code (PAW, 480 eV, dipole correction), r²SCAN+rVV10 first relaxed up to 6 Å on each side of the interface, and the same atoms of each slab alone, for up to three pairs of endings. The reported pair is the one that then had the highest work of separation less the cost of its two cuts, which is the potential's less what the bare slabs gain in DFT. The (001) of NbAs is cut with its metal outermost. Wherever its bare slab's outer plane isn't yet wholly of As, the method starts that slab again with its outer bilayer slid and turned over, so that each Nb lies over an atom of As in the next bilayer, and each As over one of Nb. The film is then joined to the substrate again. PET-MAD, with D3, tries 48 placings of the two relaxed slabs as rigid bodies, and r²SCAN+rVV10 relaxes the best. That cell ends 0.26 J/m² above the first, so the first is reported. In the reported joined cell, NbAs's outer plane is still wholly of Nb. The other bare slab is the search's own, and may not be its lowest. Band edges are those of the unstrained bulk crystals in HSE06, plus any spin–orbit shift, lined up by the atoms' potentials in each slab's middle, and followed to the interface along any field there. The spin–orbit shifts of Hf₂N₂S are from r²SCAN in VASP.", "check_against_measurements": {"summary": "The barriers were compared with published measurements on 249 pairs, whatever face was measured and with a pair's two barriers related by its measured gap, and were 0.45 eV off for electrons and 0.53 for holes (root mean square), with the largest misses on wide gaps. Their differences between two substrates under one metal beat predicting none, though for electrons only narrowly without the gaps of over 5 eV, but those between two metals on one substrate didn't: they were 0.44 eV off against 0.38, though 70% of those measured at 0.2 eV or more had the right sign. The works were compared with those of 62 pairs, mostly from liquid drops on ceramics or glass and then raised by 28% (the median by which the solid metals' calculated surface energies exceed their liquids' measured surface tensions), and were 0.76 J/m² too high on average, most of all on nitrides, SiC and diamond, and their differences were worse than predicting none (1.04 against 0.54 J/m²). The dipole is unchecked. Where two metals' barriers were calculated to differ by 0.65 eV or more, the measured difference was typically a third of that, so a ranking of metals is the calculation's, and may not hold in real contacts. The 25 electron barriers that were calculated at 0.6 eV or less, with 1.5 eV or more for holes, were 0.5 eV too low on average. About a fifth of the library was added after this comparison: most of its magnets, ordered alloys and semimetals, every crystal of over 24 atoms, and those with Pr, Nd or a noble gas. Eleven electron barriers with those metals, seven of them Cr's, were then 0.77 eV off, or 0.43 without Cr on BN, which was 2.2 eV too low. Three more were stopped unfinished.", "properties": {"electron barrier": {"bar": "missed, with an error in a change of substrate of 0.63 eV, against a bar of 0.40 and 1.31 for predicting no change", "least_change_taken_as_resolved": "0.65 eV"}, "hole barrier": {"bar": "missed, with an error in a change of substrate of 0.80 eV, against a bar of 0.40 and 1.71 for predicting no change", "least_change_taken_as_resolved": "0.8 eV"}}, "failed": {"a barrier's change between two metals on one substrate": "an error of 0.44 eV, against a bar of 0.40 and 0.38 for predicting no change", "work of separation": "an error in a change of 1.04 J/m², against a bar of 0.45 and 0.54 for predicting no change"}}, "known_limit": "Against measurements of liquid metals on crystals with a gap, this method's works of separation did worse than predicting no change. They are those of ideal, clean faces, and can be many times the measured ones, above all on diamond, SiC and nitrides.", "warnings": ["Nothing tests how far the two crystals would react in time, or whether this interface could be grown. Other faces, endings or oxygen contents can give very different values."], "caution": "Some of these results are doubtful; see the notes after them.", "substrate": {"formula": "Hf2N2S", "space_group": "P-3m1", "lattice_lengths_A": [3.571, 3.571, 6.394], "face": "(01-11)", "cells_in_the_ending": 1, "outer_planes_before_relaxing": "N, Hf₂S at 0.8 Å, N at 1.7 Å, N at 2.8 Å", "on_the_relaxed_bare_face": "each element's outermost atom lies at a depth of 0.0 Å for N, 0.6 Å for S and 0.7 Å for Hf", "hse06_gap_eV": 1.75, "r2scan_rvv10_gap_without_spin_orbit_coupling_eV": 1.18, "spin_orbit_coupling_included": true, "bare_ionisation_energy_eV": 5.6, "bare_electron_affinity_eV": 3.85}, "film": {"formula": "NbAs", "space_group": "I4_1md", "lattice_lengths_A": [3.454, 3.454, 11.718], "face": "(001)", "cells_in_the_ending": 1, "outer_planes_before_relaxing": "Nb, As at 1.0 Å, Nb at 2.9 Å", "on_the_relaxed_bare_face": "each element's outermost atom lies at a depth of 0.0 Å for As and 0.9 Å for Nb", "note": "The lattice lengths are the unstrained crystal's, and the bare levels the strained film's.", "bare_work_function_eV": 4.56}, "fit": "4 cells of NbAs(001) on 2 of Hf₂N₂S(01-11), with [010] along [2-1-10], in 50.7 Å² and 112 atoms; the film is strained by +3.4% and +2.8% in the plane and −2.6% along its normal", "values": {"electron_barrier_eV": 0.16, "hole_barrier_eV": 1.59, "work_of_separation_J_per_m2": 1.19, "shortest_distance_across_A": 1.99, "interface_dipole_eV": 0.55}, "standard_errors": {"electron_barrier_eV": 0.2, "hole_barrier_eV": 0.2, "interface_dipole_eV": 0.2}, "definitions": {"electron_barrier_eV": "The substrate's conduction edge less the Fermi level.", "hole_barrier_eV": "The Fermi level less the substrate's valence edge.", "work_of_separation_J_per_m2": "The energy to part the interface into two relaxed slabs, with the film still strained.", "shortest_distance_across_A": "The shortest distance between an atom of the substrate and one of the film.", "interface_dipole_eV": "How far joining raises the film's levels against the substrate's, from where a common vacuum level puts them.", "standard_errors": "Rough allowances for tied endings, a field in a slab, charge in r²SCAN's bands or a semimetal's gap on the k-mesh. They aren't statistical, and leave out the method's own error."}, "search": ["the learned potential PET-MAD, with D3's dispersion, relaxed 32 placings, and has a work of separation of 2.73 J/m² for this one, against its own bare slabs", "Hf₂N₂S ends, before relaxing and in one cell of its face, in N, Hf₂S at 0.8 Å, N at 1.7 Å, N at 2.8 Å", "NbAs ends, before relaxing and in one cell of its face, in Nb, As at 1.0 Å, Nb at 2.9 Å"], "other_endings": [], "bonding": "shortest distance across 1.99 Å (Nb–N, the film's atom first); contacts within 1.17 times their covalent radii and 0.7 Å of both atoms' shortest: Nb–N 5.9 per nm² at 1.99–2.37 Å, Nb–S 5.9 per nm² at 2.52–2.66 Å, Nb–Hf 3.9 per nm² at 2.75–3.22 Å, As–Hf 3.9 per nm² at 3.31–3.33 Å", "structure": {"cell_A": [[3.571, 0.0, 0.0], [0.0, 14.205, 0.0], [0.0, 0.0, 46.08]], "symbols": "N Hf S Hf N N Hf S Hf N N Hf S Hf N N Hf S Hf N N Hf S Hf N N Hf S Hf N N Hf S Hf N N Hf S Hf N N Hf S Hf N N Hf S Hf N N Hf S Hf N N Hf S Hf N N Hf S Hf N N Hf S Hf N N Hf S Hf N N Hf S Hf N As Nb As Nb As Nb As Nb As Nb As Nb As Nb As Nb As Nb As Nb As Nb As Nb As Nb As Nb As Nb As Nb", "substrate_atoms": 80, "positions_from_the_learned_potential_A": [[3.56, 5.53, 6.94], [1.78, 4.67, 7.61], [0.0, 2.26, 7.56], [1.78, 0.23, 7.95], [1.78, 6.5, 8.69], [1.79, 4.0, 9.63], [0.0, 3.12, 10.35], [1.78, 1.0, 10.54], [1.79, 5.91, 10.67], [0.0, 5.05, 11.35], [3.57, 2.63, 12.45], [1.79, 1.78, 13.18], [1.79, 6.73, 13.29], [3.57, 4.58, 13.39], [1.79, 3.73, 14.13], [1.79, 1.28, 15.23], [0.0, 0.44, 15.97], [3.57, 5.39, 16.07], [1.79, 3.23, 16.18], [0.0, 2.38, 16.91], [1.79, 7.04, 18.02], [0.0, 6.19, 18.75], [1.79, 4.04, 18.86], [3.57, 1.89, 18.96], [1.79, 1.04, 19.69], [3.57, 5.69, 20.8], [1.79, 4.84, 21.54], [0.0, 2.69, 21.64], [1.79, 0.54, 21.74], [1.79, 6.79, 22.48], [1.79, 4.36, 23.6], [0.0, 3.51, 24.29], [1.79, 1.32, 24.49], [1.79, 6.31, 24.51], [0.0, 5.46, 25.25], [0.0, 3.0, 26.33], [1.79, 2.17, 27.06], [0.01, 0.03, 27.59], [0.0, 4.95, 27.27], [1.79, 4.08, 27.95], [1.78, 12.63, 6.94], [3.57, 11.77, 7.61], [1.79, 9.37, 7.56], [3.56, 7.33, 7.95], [3.56, 13.6, 8.69], [0.0, 11.1, 9.63], [1.79, 10.23, 10.35], [3.57, 8.1, 10.54], [0.0, 13.02, 10.67], [1.79, 12.16, 11.35], [1.79, 9.73, 12.45], [0.0, 8.88, 13.18], [0.0, 13.83, 13.29], [1.79, 11.68, 13.39], [0.0, 10.83, 14.13], [3.57, 8.39, 15.23], [1.79, 7.54, 15.97], [1.79, 12.49, 16.07], [3.57, 10.34, 16.18], [1.79, 9.49, 16.91], [3.57, 14.14, 18.02], [1.79, 13.29, 18.75], [3.57, 11.14, 18.86], [1.79, 8.99, 18.96], [0.0, 8.14, 19.69], [1.79, 12.8, 20.8], [0.0, 11.95, 21.54], [1.79, 9.8, 21.64], [3.57, 7.64, 21.74], [0.0, 13.9, 22.48], [0.0, 11.45, 23.6], [1.79, 10.58, 24.32], [0.0, 8.43, 24.47], [0.0, 13.39, 24.49], [1.79, 12.59, 25.26], [1.78, 10.08, 26.36], [3.57, 9.25, 27.26], [1.79, 7.09, 27.3], [1.78, 11.99, 27.25], [3.57, 11.13, 28.18], [0.01, 7.4, 39.14], [1.8, 9.18, 38.25], [1.8, 7.4, 36.28], [0.02, 9.18, 35.34], [1.8, 9.17, 33.42], [0.01, 7.4, 32.47], [0.01, 5.66, 30.47], [1.8, 7.57, 29.76], [0.01, 3.85, 39.14], [1.8, 5.63, 38.25], [1.8, 3.85, 36.28], [0.02, 5.63, 35.34], [1.8, 5.62, 33.4], [0.01, 3.85, 32.47], [0.01, 1.99, 30.55], [1.8, 3.76, 29.93], [0.01, 0.3, 39.14], [1.8, 2.08, 38.25], [1.8, 0.3, 36.28], [0.02, 2.08, 35.34], [1.8, 2.08, 33.41], [0.02, 0.3, 32.53], [0.01, 12.75, 30.62], [1.79, 0.26, 29.59], [0.01, 10.95, 39.14], [1.8, 12.73, 38.25], [1.8, 10.95, 36.28], [0.02, 12.73, 35.34], [1.8, 12.74, 33.44], [0.01, 10.97, 32.55], [0.01, 9.19, 30.64], [1.8, 10.93, 29.8]], "relaxed_positions_A": [[3.56, 5.53, 6.94], [1.78, 4.67, 7.61], [0.0, 2.26, 7.56], [1.78, 0.23, 7.95], [1.78, 6.5, 8.69], [1.79, 4.0, 9.63], [0.0, 3.12, 10.35], [1.78, 1.0, 10.54], [1.79, 5.91, 10.67], [0.0, 5.05, 11.35], [3.57, 2.63, 12.45], [1.79, 1.78, 13.18], [1.79, 6.73, 13.29], [3.57, 4.58, 13.39], [1.79, 3.73, 14.13], [1.79, 1.28, 15.23], [0.0, 0.44, 15.97], [3.57, 5.39, 16.07], [1.79, 3.23, 16.18], [0.0, 2.38, 16.91], [1.79, 7.04, 18.02], [0.0, 6.19, 18.75], [1.79, 4.04, 18.86], [3.57, 1.89, 18.96], [1.79, 1.04, 19.69], [3.57, 5.69, 20.8], [1.79, 4.84, 21.54], [0.0, 2.69, 21.64], [1.79, 0.54, 21.74], [1.79, 6.79, 22.48], [1.79, 4.35, 23.58], [0.0, 3.52, 24.31], [1.79, 1.32, 24.46], [1.79, 6.31, 24.52], [0.0, 5.47, 25.24], [0.0, 3.0, 26.33], [1.79, 2.19, 27.04], [0.0, 0.07, 27.68], [0.0, 4.97, 27.29], [1.79, 4.09, 27.93], [1.78, 12.63, 6.94], [3.57, 11.77, 7.61], [1.79, 9.37, 7.56], [3.56, 7.33, 7.95], [3.56, 13.6, 8.69], [0.0, 11.1, 9.63], [1.79, 10.23, 10.35], [3.57, 8.1, 10.54], [0.0, 13.02, 10.67], [1.79, 12.16, 11.35], [1.79, 9.73, 12.45], [0.0, 8.88, 13.18], [0.0, 13.83, 13.29], [1.79, 11.68, 13.39], [0.0, 10.83, 14.13], [3.57, 8.39, 15.23], [1.79, 7.54, 15.97], [1.79, 12.49, 16.07], [3.57, 10.34, 16.18], [1.79, 9.49, 16.91], [3.57, 14.14, 18.02], [1.79, 13.29, 18.75], [3.57, 11.14, 18.86], [1.79, 8.99, 18.96], [0.0, 8.14, 19.69], [1.79, 12.8, 20.8], [0.0, 11.95, 21.54], [1.79, 9.8, 21.64], [3.57, 7.64, 21.74], [0.0, 13.9, 22.48], [0.0, 11.45, 23.6], [1.79, 10.58, 24.36], [0.0, 8.46, 24.45], [0.0, 13.39, 24.5], [1.79, 12.6, 25.28], [1.79, 10.1, 26.4], [3.57, 9.28, 27.35], [1.79, 7.12, 27.27], [1.79, 12.01, 27.27], [3.57, 11.17, 28.28], [0.0, 7.43, 39.24], [1.79, 9.2, 38.34], [1.79, 7.43, 36.37], [0.0, 9.21, 35.44], [1.79, 9.19, 33.51], [0.0, 7.42, 32.55], [0.0, 5.68, 30.52], [1.79, 7.59, 29.75], [0.0, 3.88, 39.24], [1.79, 5.65, 38.34], [1.79, 3.88, 36.37], [0.0, 5.65, 35.44], [1.79, 5.65, 33.48], [0.0, 3.9, 32.55], [0.0, 2.05, 30.63], [1.79, 3.79, 29.9], [0.0, 0.32, 39.24], [1.79, 2.1, 38.34], [1.79, 0.33, 36.37], [0.0, 2.1, 35.44], [1.79, 2.13, 33.5], [0.0, 0.33, 32.64], [0.0, 12.79, 30.7], [1.79, 0.28, 29.63], [0.0, 10.98, 39.24], [1.79, 12.75, 38.34], [1.79, 10.98, 36.37], [0.0, 12.76, 35.44], [1.79, 12.76, 33.53], [0.0, 10.99, 32.64], [0.0, 9.2, 30.68], [1.79, 10.97, 29.82]], "largest_force_eV_per_A": 0.013}, "notes_on_the_results": {"warnings": ["The Fermi level has reached r²SCAN's own conduction band, whose carriers hold it back, so the barriers are less sure. The edges are read just behind the relaxed atoms.", "Alone, the slab of NbAs has rearranged, moving an atom of Nb by 2.1 Å. Its bare levels are that slab's, and the work is measured against it.", "The new slab is one more start, and not a search of the face's reconstructions, and the second joined cell is one more placing. A lower joined cell would have a higher work, and could have another line-up and dipole. The comparison with measurements had each search's own bare slabs and joined cell, so it doesn't test a work that is found this way."]}, "run_times": ["structure search with the learned potential PET-MAD and D3 (112 atoms): 115 s on 16 vCPUs (Intel Xeon).", "r²SCAN+rVV10 potentials and edges of a bulk crystal in our DFT code (5 atoms): 5 s on 16 vCPUs (AMD EPYC).", "HSE06 band edges of a bulk crystal in our DFT code (5 atoms): 7 s on 16 vCPUs (AMD EPYC).", "r²SCAN+rVV10 relaxation of a slab in our DFT code, 3 runs (32 to 112 atoms): 114 to 834 s each on 16 vCPUs (AMD EPYC).", "r²SCAN+rVV10 single point of a slab in our DFT code, 3 runs (32 to 112 atoms): 35 to 277 s each on 16 vCPUs (AMD EPYC, Intel Xeon).", "r²SCAN+rVV10 single point of a slab in our DFT code, 3 runs (80 to 112 atoms): 92 to 190 s each on 16 vCPUs (AMD EPYC).", "r²SCAN+rVV10 single point of a slab in our DFT code, 2 runs (32 atoms): 37 s each on 8 vCPUs (AMD EPYC).", "potentials and band edges of a bulk crystal in our DFT code, in r²SCAN+rVV10 (5 atoms): 5 s on 16 vCPUs (AMD EPYC).", "r²SCAN+rVV10 relaxation of a slab in our DFT code (32 atoms): 61 s on 8 vCPUs (AMD EPYC).", "search of a film's placings with the learned potential PET-MAD and D3 (112 atoms): 65 s on 16 vCPUs (Intel Xeon).", "r²SCAN+rVV10 relaxation of a slab in our DFT code (112 atoms): 587 s on 16 vCPUs (AMD EPYC).", "HSE06 band edges of Hf₂N₂S, at listed points and over the zone, in our DFT code (5 atoms): 13 s on 16 vCPUs (AMD EPYC)."]}